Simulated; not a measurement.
{"property": "local vibrational modes of a defect", "host": "polar orthorhombic HfO₂", "formula": "HfO2", "defect": "N on a site of O", "symbol": "N_O", "charge": "+2", "space_group_of_the_host": "Pca2_1", "series": ["Local modes of an atom on a site of O in polar orthorhombic HfO₂", "Local modes of N_O in polar orthorhombic HfO₂, by charge", "Local modes of N_O(+2) across hosts"], "method": "Every value is calculated by DFT, and not measured, in the plane-wave PAW program VASP 6.6.1, and is in the meta-GGA r²SCAN unless it's under another method's name. The cell has 96 sites, on the lattice of r²SCAN in our DFT code, with one mean-value k-point, a cutoff of 500 eV and the PAW files Hf_sv_GW, N_GW_new and O_GW_new. Its charge has a uniform background, and its forces no correction for that. Each run began with a rough one in PBEsol, from neutral atoms, whose mismatch in charge can set off a BRMIX warning there. The form and spin that it starts from were the lowest at this charge in HSE06, in a search of many sites, shapes and spins in our DFT code, on an earlier build, in which this charge is stable for some Fermi levels. That leaves out states whose carrier spreads into the host's bands. Such a search misses a lower form in about 4% of cases. r²SCAN relaxed that start, and moved the light atom (N#1) by ±0.02 Å along three axes. The other force constants began as the perfect supercell's in r²SCAN, with guessed springs for new bonds. Those that a local mode needs were then calculated, by further moves along it, until at least 95% of it lay along calculated moves. That analysis is by our own code. To compare methods, the screened hybrid HSE06 and the GGAs PBEsol and RPBE were each set to relax the defect in that cell, and to move it there along the highest of those modes, up to three (only the highest of a degenerate set), allowing for a small change in their shape. All keep that one lattice. Each method's own would change its values. There is no dispersion term, spin–orbit coupling, temperature or zero-point expansion of the lattice.", "lab_check": "For modes of heavier atoms, r²SCAN passed a check against 45 measured lines in semiconductors, with none in an oxide. It found no mode for one. Its harmonic values of the rest were 2.0% off on average and 9% at worst, and its changes between defects in one host were 8% off, with the right sign in 269 of the 270 that were over 3%. HSE06 was about 2% off, and PBEsol and RPBE 3 to 4% too low. Over both H and heavier atoms, 45 isotope shifts were 4.6% off. Most of the measured lines were read in abstracts, reviews and tables, and no mode in a gap of the host's bands was among them.", "known_error": "In 95 defects in oxides, nitrides and other crystals with wide gaps, a cell of about twice this size changed local modes by 0.5% on average and 2.6% at most, but for one that relaxed otherwise. A 2×2×2 k-mesh changed those of about 120 defects by 0.2% on average and 3% at most. Harder PAW files at 950 eV changed 115 defects' modes by 0.5% on average and 7% at most. Moving every atom changed three defects' by at most 0.2%. A mode near a band's edge can count as local in one cell and not in another, and one can be missed if it's weakly localised, above all in a gap, or if it lies mostly on a displaced neighbour. Under 1,000 cm⁻¹ HSE06's values, which come from its forces, are now and then rough. ", "definitions": "A local mode here lies outside the perfect crystal's phonon bands (over 1% above their top, or in a gap and 2.5% clear of them), and has at least 30% of its kinetic energy on the light atoms and their neighbours. The defect's other atoms may have modes of their own, which are given apart, and only where they were calculated and lie over 2% above the bands. The point group is that of the atoms within about 3 Å of the defect, to 0.05 Å. Modes that it makes degenerate are given as one, at their mean, since the cell's shape and its k-points can split them, and can lower the point group too. Wavenumbers are harmonic unless they're called anharmonic, and are for each element's commonest isotope. Whether a mode shows in infrared absorption or Raman scattering isn't calculated. A light atom's force constants and own wavenumbers are with every other atom held, along its three principal axes, and aren't lines of a spectrum. Its quartiles are those of the wavenumbers among which its kinetic energy along that axis is shared once all atoms move. Inside the host's bands these are rough, since they rest mostly on the perfect crystal's force constants, and are no sharp lines. A small v is a vacancy.", "notes": ["In the search this charge was stable over less than 0.15 eV of Fermi levels in HSE06, so it may not occur in equilibrium."], "structure_in_r²SCAN": {"shape": "One N lies 0.96 Å from a 3-fold site of O, with 1 O at 1.41 Å and 2 Hf at 2.10 to 2.20 Å.", "point_group": "C1", "atoms_Å": {"N#1": "0.000 0.000 0.000", "O#2": "1.363 0.317 0.138", "Hf#3": "-0.098 1.800 1.073", "Hf#4": "-0.305 -1.242 -1.784"}, "largest_force_left_eV/Å": 0.007}, "electrons_in_r²SCAN": {"net_spin_μB": 1, "moments_in_the_atoms'_spheres_μB": {"N#1": 0.57, "O#2": 0.1}, "least_gap_within_one_spin_at_the_k_point_eV": 2.08, "energies_of_other_net_spins_above_it_unrelaxed_eV": {"3 μB": 4.57}}, "top_of_the_host's_phonon_bands_in_r²SCAN": "786 cm⁻¹, from the force constants of a perfect cell of 144 sites. Those lack the long-range field of the longest longitudinal optical waves, which may lie higher, or in a gap. Without that field a gap among the optical bands can also close, and a mode in it then isn't listed.", "local_modes": [{"r²SCAN_wavenumber_cm⁻¹": 951, "degeneracy": 1, "lies": "21% above the host's phonon bands", "motion": "It mainly stretches O#2–N#1.", "shares_of_its_kinetic_energy": {"N#1": 0.54, "O#2": 0.45}, "moves_for_a_longest_of_1": {"N#1": "-0.92 -0.32 -0.22", "O#2": "0.84 0.11 0.10"}, "changes_of_bonds_with_those_moves": {"N#1–O#2": 1.84, "N#1–Hf#3": 0.35, "N#1–Hf#4": -0.5}, "isotopes_in_r²SCAN": [{"change": "¹⁵N in place of ¹⁴N at N#1", "wavenumber_cm⁻¹": 934, "shift_cm⁻¹": -17.1}, {"change": "¹⁸O in place of ¹⁶O at O#2", "wavenumber_cm⁻¹": 928, "shift_cm⁻¹": -23.8}], "by_method_cm⁻¹": {"r²SCAN": 951, "HSE06": 1040, "PBEsol": 970, "RPBE": 928}, "methods'_range_as_%_of_their_mean": 11.6}], "light_atoms_in_r²SCAN": [{"atom": "N#1", "neighbours_Å": {"O#2": 1.406, "Hf#3": 2.097, "Hf#4": 2.195}, "principal_axes": [{"axis": "-0.54 -0.66 -0.52", "force_constant_eV/Å²": 29.8, "own_wavenumber_cm⁻¹": 760, "quartiles_cm⁻¹": [680, 740, 950]}, {"axis": "-0.84 0.42 0.34", "force_constant_eV/Å²": 22.8, "own_wavenumber_cm⁻¹": 665, "quartiles_cm⁻¹": [270, 730, 770]}, {"axis": "0.00 -0.62 0.78", "force_constant_eV/Å²": 6.06, "own_wavenumber_cm⁻¹": 343, "quartiles_cm⁻¹": [280, 340, 390]}]}], "bonds_by_method_Å": {"N#1–O#2": {"r²SCAN": 1.406, "HSE06": 1.381, "PBEsol": 1.394, "RPBE": 1.414}}, "host_crystal": {"primitive_cell_Å": ["0.0000 5.0301 0.0000", "0.0000 0.0000 5.0588", "5.2461 0.0000 0.0000"], "supercell_matrices": {"96 sites": [[0, 0, 2], [1, 2, 0], [-2, 0, 1]]}}, "run_times": ["r²SCAN relaxation, force constants and local modes, in VASP, in the small cell (96 atoms): 3,988 s on 32 vCPUs (Intel Xeon).", "HSE06 relaxation and displacements, in VASP, in the small cell (96 atoms): 9,861 s on 32 vCPUs (AMD EPYC).", "PBEsol relaxation and displacements, in VASP, in the small cell (96 atoms): 1,119 s on 32 vCPUs (AMD EPYC).", "RPBE relaxation and displacements, in VASP, in the small cell (96 atoms): 1,537 s on 32 vCPUs (Intel Xeon).", "r²SCAN single point at another spin, in VASP, in the small cell (96 atoms): 147 s on 32 vCPUs (AMD EPYC)."]}